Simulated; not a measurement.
{"series": "Diffusion of Al along the Σ11 (332)[1-10] symmetric tilt boundary of metals", "what_changes": "the host", "about": "These values are gathered from the members' own records, and the series may have further members that aren't given here. A pair of members is compared in the methods that have both. The methods disagree on it if two put it in opposite orders, each by more than any stated margin, and it's otherwise too close to tell if one is within that margin. Signs are counted likewise. A percentage is null where the mean size is within the margin. Agreement between methods doesn't show that they're right.", "quantities": [{"quantity": "activation energy in the easiest direction, in eV", "methods_and_checks": ["r²SCAN forms and saddles in the DFT code, from a learned potential's search, with the other methods as single points on those structures, scaled to their own lattices. They're at 0 K, with one defect in a small periodic cell. Each activation energy counts from the lowest state in its own cell, so a boundary that binds the mover can have a higher one than the crystal and still carry more. H, B, C, N and O were made to travel only as interstitials. This sort missed its lab check, of activation energies in metals. Differences between guests in one metal were off by 0.41 eV, or 148% of their measured size. Differences between metals' self-diffusion were off by 0.50 eV, or 54% of their measured size. Most guests' measurements are of the triple product, which includes segregation, and were compared with the route's top over the guest in the perfect crystal. The median of three of our higher-energy boundaries stood for a polycrystal. Each was taken in its easiest direction, though a real polycrystal needs the harder ones too."], "members": [{"member": "Cu (fcc)", "r²SCAN": 1.22, "PBEsol": 1.27, "RPBE": 1.03}, {"member": "Mo (bcc)", "r²SCAN": 2.93, "PBEsol": 2.76, "RPBE": 2.65}], "agreement": {"margin": 0.05, "all methods": {"on_each_member's_sign": {"agree": 2, "disagree": 0}, "on_each_pair's_order": {"agree": 1, "disagree": 0}}, "PBEsol against r²SCAN": {"on_each_member's_sign": {"agree": 2, "disagree": 0}, "on_each_pair's_order": {"agree": 1, "disagree": 0}, "mean_difference": -0.06, "mean_absolute_difference_as_percent_of_the_mean_size": 5.3, "mean_absolute_difference_in_changes_between_members_as_percent_of_their_mean_size": 12.9}, "RPBE against r²SCAN": {"on_each_member's_sign": {"agree": 2, "disagree": 0}, "on_each_pair's_order": {"agree": 1, "disagree": 0}, "mean_difference": -0.235, "mean_absolute_difference_as_percent_of_the_mean_size": 11.3, "mean_absolute_difference_in_changes_between_members_as_percent_of_their_mean_size": 5.3}}}, {"quantity": "segregation energy of the lowest state, in eV (negative where it's bound)", "methods_and_checks": ["r²SCAN forms and saddles in the DFT code, from a learned potential's search, with the other methods as single points on those structures, scaled to their own lattices. They're at 0 K, with one defect in a small periodic cell. Each activation energy counts from the lowest state in its own cell, so a boundary that binds the mover can have a higher one than the crystal and still carry more. H, B, C, N and O were made to travel only as interstitials. This sort missed its lab check, of activation energies in metals. Differences between guests in one metal were off by 0.41 eV, or 148% of their measured size. Differences between metals' self-diffusion were off by 0.50 eV, or 54% of their measured size. Most guests' measurements are of the triple product, which includes segregation, and were compared with the route's top over the guest in the perfect crystal. The median of three of our higher-energy boundaries stood for a polycrystal. Each was taken in its easiest direction, though a real polycrystal needs the harder ones too."], "members": [{"member": "Cu (fcc)", "r²SCAN": -0.12, "PBEsol": -0.16, "RPBE": -0.07}, {"member": "Mo (bcc)", "r²SCAN": -0.19, "PBEsol": -0.07, "RPBE": -0.12}], "agreement": {"margin": 0.05, "all methods": {"on_each_member's_sign": {"agree": 2, "disagree": 0}, "on_each_pair's_order": {"agree": 0, "disagree": 1}}, "PBEsol against r²SCAN": {"on_each_member's_sign": {"agree": 2, "disagree": 0}, "on_each_pair's_order": {"agree": 0, "disagree": 1}, "mean_difference": 0.04, "mean_absolute_difference_as_percent_of_the_mean_size": 51.6, "mean_absolute_difference_in_changes_between_members_as_percent_of_their_mean_size": 228.6}, "RPBE against r²SCAN": {"on_each_member's_sign": {"agree": 2, "disagree": 0}, "on_each_pair's_order": {"agree": 0, "disagree": 0, "too_close_to_tell": 1}, "mean_difference": 0.06, "mean_absolute_difference_as_percent_of_the_mean_size": 38.7, "mean_absolute_difference_in_changes_between_members_as_percent_of_their_mean_size": 28.6}}}, {"quantity": "activation energy in the easiest direction less the perfect crystal's, in eV", "methods_and_checks": ["r²SCAN forms and saddles in the DFT code, from a learned potential's search, with the other methods as single points on those structures, scaled to their own lattices. They're at 0 K, with one defect in a small periodic cell. Each activation energy counts from the lowest state in its own cell, so a boundary that binds the mover can have a higher one than the crystal and still carry more. H, B, C, N and O were made to travel only as interstitials. This sort missed its lab check, of activation energies in metals. Differences between guests in one metal were off by 0.41 eV, or 148% of their measured size. Differences between metals' self-diffusion were off by 0.50 eV, or 54% of their measured size. Most guests' measurements are of the triple product, which includes segregation, and were compared with the route's top over the guest in the perfect crystal. The median of three of our higher-energy boundaries stood for a polycrystal. Each was taken in its easiest direction, though a real polycrystal needs the harder ones too."], "members": [{"member": "Cu (fcc)", "r²SCAN": -0.66, "PBEsol": -0.71, "RPBE": -0.6}, {"member": "Mo (bcc)", "r²SCAN": -1.52, "PBEsol": -1.51, "RPBE": -1.33}], "agreement": {"margin": 0.05, "all methods": {"on_each_member's_sign": {"agree": 2, "disagree": 0}, "on_each_pair's_order": {"agree": 1, "disagree": 0}}, "PBEsol against r²SCAN": {"on_each_member's_sign": {"agree": 2, "disagree": 0}, "on_each_pair's_order": {"agree": 1, "disagree": 0}, "mean_difference": -0.02, "mean_absolute_difference_as_percent_of_the_mean_size": 2.8, "mean_absolute_difference_in_changes_between_members_as_percent_of_their_mean_size": 7.0}, "RPBE against r²SCAN": {"on_each_member's_sign": {"agree": 2, "disagree": 0}, "on_each_pair's_order": {"agree": 1, "disagree": 0}, "mean_difference": 0.125, "mean_absolute_difference_as_percent_of_the_mean_size": 11.5, "mean_absolute_difference_in_changes_between_members_as_percent_of_their_mean_size": 15.1}}}, {"quantity": "activation energy of that mover's dilute flux in the easiest direction less the perfect crystal's, in eV (with the segregation energy counted)", "methods_and_checks": ["r²SCAN forms and saddles in the DFT code, from a learned potential's search, with the other methods as single points on those structures, scaled to their own lattices. They're at 0 K, with one defect in a small periodic cell. Each activation energy counts from the lowest state in its own cell, so a boundary that binds the mover can have a higher one than the crystal and still carry more. H, B, C, N and O were made to travel only as interstitials. This sort missed its lab check, of activation energies in metals. Differences between guests in one metal were off by 0.41 eV, or 148% of their measured size. Differences between metals' self-diffusion were off by 0.50 eV, or 54% of their measured size. Most guests' measurements are of the triple product, which includes segregation, and were compared with the route's top over the guest in the perfect crystal. The median of three of our higher-energy boundaries stood for a polycrystal. Each was taken in its easiest direction, though a real polycrystal needs the harder ones too."], "members": [{"member": "Cu (fcc)", "r²SCAN": -0.78, "PBEsol": -0.88, "RPBE": -0.67}, {"member": "Mo (bcc)", "r²SCAN": -1.71, "PBEsol": -1.58, "RPBE": -1.45}], "agreement": {"margin": 0.05, "all methods": {"on_each_member's_sign": {"agree": 2, "disagree": 0}, "on_each_pair's_order": {"agree": 1, "disagree": 0}}, "PBEsol against r²SCAN": {"on_each_member's_sign": {"agree": 2, "disagree": 0}, "on_each_pair's_order": {"agree": 1, "disagree": 0}, "mean_difference": 0.015, "mean_absolute_difference_as_percent_of_the_mean_size": 9.2, "mean_absolute_difference_in_changes_between_members_as_percent_of_their_mean_size": 24.7}, "RPBE against r²SCAN": {"on_each_member's_sign": {"agree": 2, "disagree": 0}, "on_each_pair's_order": {"agree": 1, "disagree": 0}, "mean_difference": 0.185, "mean_absolute_difference_as_percent_of_the_mean_size": 14.9, "mean_absolute_difference_in_changes_between_members_as_percent_of_their_mean_size": 16.1}}}]}